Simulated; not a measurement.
{"material": "Pnma TcP₃(100) on R-3c LaAlO₃(0001)", "family": "junctions of semiconductors and insulators", "design": {"substrate": "LaAlO3", "film": "TcP3", "fit": 1}, "method": "One abrupt interface between two stoichiometric slabs in vacuum, at 0 K, with the film strained to the substrate. Indices are on the axes of each space group's standard setting. Each crystal was relaxed beforehand in r²SCAN+rVV10 in VASP. The learned potential PET-MAD ranked its faces and endings, and with D3 chose the arrangement, and but for magnetic metals and some other magnets set the film's thinning and inner displacements and each slab's far face, which DFT holds as they are. r²SCAN+rVV10 in our DFT code (PAW, 480 eV, dipole correction) relaxed up to 6 Å on each side of the interface, and the same atoms of each slab alone, for up to three pairs of endings. The values are those of the pair with the highest work of separation less the cost of its two cuts, which is the potential's less what the bare slabs gain in DFT. Band edges are those of the unstrained bulk crystals in HSE06, plus any spin–orbit shift from r²SCAN in VASP, lined up by the atoms' potentials in each slab's middle, and followed to the interface along any field there.", "check_against_measurements": {"summary": "The valence offsets were compared with published measurements on 103 pairs, whatever face was measured, and the conduction offsets on 40, many of them derived from measured gaps. They were 0.91 and 0.93 eV off (root mean square). Half of the valence offsets were within 0.38 eV, but 19 missed by over 1 eV, and the worst by 3.9 eV. Sorted afterwards, those with a face that is said to be made neutral by a partly filled plane, or with a warning of a field, did no better than predicting no change, and those with a gap of over 6 eV were about 1.2 eV off. The work and the dipole are unchecked. About a fifth of the library was added after this comparison: most of its magnets, ordered alloys and semimetals, every crystal of over 24 atoms, and those with Pr, Nd or a noble gas.", "properties": {"valence offset": {"bar": "missed, with a mean error in a change of 0.92 eV, against a bar of 0.35 and 1.76 for predicting no change", "least_change_taken_as_resolved": "0.95 eV"}, "conduction offset": {"bar": "missed, with a mean error in a change of 0.70 eV, against a bar of 0.35 and 1.42 for predicting no change", "least_change_taken_as_resolved": "0.95 eV"}}}, "warnings": ["Nothing tests how far the two crystals would react in time, or whether this interface could be grown. Other faces, endings or oxygen contents can give very different values."], "caution": "Some of these results are doubtful; see the notes after them.", "substrate": {"formula": "LaAlO3", "space_group": "R-3c", "lattice_lengths_A": [5.35, 5.35, 13.066], "face": "(0001)", "cells_in_the_ending": 2, "outer_planes_before_relaxing": "LaO₃, Al₂ at 1.1 Å, La₂O₆ at 2.2 Å", "on_the_relaxed_bare_face": "each element's outermost atom lies at a depth of 0.0 Å for O, 0.2 Å for La and 1.4 Å for Al", "hse06_gap_eV": 5.24, "r2scan_rvv10_gap_without_spin_orbit_coupling_eV": 4.34, "spin_orbit_coupling_included": true, "bare_ionisation_energy_eV": 7.07, "bare_electron_affinity_eV": 1.82}, "film": {"formula": "TcP3", "space_group": "Pnma", "lattice_lengths_A": [15.343, 3.106, 5.129], "face": "(100)", "cells_in_the_ending": 1, "outer_planes_before_relaxing": "P, Tc at 0.9 Å, P at 1.4 Å, P at 3.0 Å", "on_the_relaxed_bare_face": "each element's outermost atom lies at a depth of 0.0 Å for P and 1.0 Å for Tc", "note": "The lattice lengths are the unstrained crystal's, and the bare levels the strained film's.", "hse06_gap_eV": 0.95, "r2scan_rvv10_gap_without_spin_orbit_coupling_eV": 0.52, "spin_orbit_coupling_included": true, "bare_ionisation_energy_eV": 5.61, "bare_electron_affinity_eV": 4.66}, "fit": "3 cells of TcP₃(100) on 2 of LaAlO₃(0001), with [001] along [2-1-10], in 49.6 Å² and 162 atoms; the film is strained by +4.3% and −0.5% in the plane and −0.9% along its normal", "values": {"valence_offset_eV": 3.06, "conduction_offset_eV": -1.23, "work_of_separation_J_per_m2": 1.24, "shortest_distance_across_A": 1.69, "interface_dipole_eV": 1.6, "alignment": "straddling (type I), with the lower conduction edge in TcP₃ and the higher valence edge in TcP₃"}, "standard_errors": {}, "definitions": {"valence_offset_eV": "The film's valence edge less the substrate's.", "conduction_offset_eV": "The film's conduction edge less the substrate's.", "work_of_separation_J_per_m2": "The energy to part the interface into two relaxed slabs, with the film still strained.", "shortest_distance_across_A": "The shortest distance between an atom of the substrate and one of the film.", "interface_dipole_eV": "How far joining raises the film's levels against the substrate's, from where a common vacuum level puts them."}, "search": ["the learned potential PET-MAD, with D3's dispersion, relaxed 32 placings, and has a work of separation of 1.25 J/m² for this one", "LaAlO₃(0001) is made neutral by a partly filled outer plane, and ends, before relaxing and in 2 cells of its face, in LaO₃, Al₂ at 1.1 Å, La₂O₆ at 2.2 Å", "TcP₃ ends, before relaxing and in one cell of its face, in P, Tc at 0.9 Å, P at 1.4 Å, P at 3.0 Å"], "other_endings": [], "bonding": "shortest distance across 1.69 Å (P–O, the film's atom first); contacts within 1.17 times their covalent radii and 0.7 Å of both atoms' shortest: P–O 2.0 per nm² at 1.69 Å, Tc–O 4.0 per nm² at 2.28–2.36 Å, P–La 2.0 per nm² at 2.83 Å", "structure": {"cell_A": [[-2.675, 4.633, 0.0], [-8.024, -4.633, 0.0], [0.0, 0.0, 56.0]], "symbols": "La O O O Al Al La O O O La O O O Al Al La O O O La O O O Al Al La O O O La O O O Al Al La O O O La O O O Al Al La O O O La O O O Al Al La O O O La O O O Al Al La O O O La O O O Al Al La O O O La O O O Al Al O O La O P Tc P P P P Tc P P Tc P P P P Tc P P Tc P P P P Tc P P Tc P P P P Tc P P Tc P P P P Tc P P Tc P P P P Tc P P Tc P P P P Tc P P Tc P P P P Tc P P Tc P P P P Tc P", "substrate_atoms": 90, "positions_from_the_learned_potential_A": [[-5.33, -2.93, 7.13], [-9.3, -0.27, 7.43], [-6.59, -0.94, 7.29], [-5.95, 2.6, 6.87], [-5.38, 3.04, 8.41], [-8.06, -1.29, 8.31], [-10.66, -0.0, 9.29], [-4.15, -2.18, 9.33], [-6.78, -2.53, 9.27], [-7.77, -0.01, 9.54], [-5.39, -0.01, 9.37], [-9.33, -2.22, 9.29], [-4.11, 2.17, 9.26], [-2.52, -0.04, 9.2], [-5.38, -3.07, 10.45], [-2.65, 1.53, 10.26], [-2.63, -1.51, 11.54], [-9.31, 0.68, 11.53], [-6.61, 1.01, 11.56], [-5.56, -1.49, 11.45], [-8.07, -1.58, 11.5], [-3.94, 0.64, 11.44], [-1.3, 0.87, 11.48], [-2.8, 3.09, 11.44], [-8.02, -4.63, 12.57], [-5.36, 0.02, 12.57], [-5.35, -3.09, 13.66], [-1.41, -0.64, 13.66], [-4.09, -0.9, 13.66], [-5.2, 1.54, 13.66], [-2.67, 1.54, 13.66], [-6.76, -0.64, 13.66], [-9.44, -0.9, 13.66], [-7.87, -3.09, 13.66], [-2.67, -1.54, 14.75], [-8.02, -1.54, 14.75], [-2.67, 4.63, 15.84], [-6.61, 2.19, 15.84], [-3.94, 2.45, 15.84], [-2.83, -0.0, 15.84], [-5.35, -0.0, 15.84], [-1.26, 2.19, 15.84], [-6.61, -2.19, 15.84], [-8.17, -0.0, 15.84], [-5.35, -3.09, 16.93], [-2.67, 1.54, 16.93], [-2.67, -1.54, 18.02], [-6.76, -3.73, 18.02], [-1.41, 0.64, 18.02], [-2.52, 3.09, 18.02], [-8.02, -1.54, 18.02], [-4.09, 0.9, 18.02], [-6.76, 0.64, 18.02], [-5.2, -1.54, 18.02], [-0.0, -0.0, 19.11], [-5.35, -0.0, 19.11], [-5.35, -3.09, 20.2], [-3.94, 3.73, 20.2], [-9.29, -0.64, 20.2], [-8.17, -3.09, 20.2], [-2.67, 1.54, 20.2], [-6.61, -0.9, 20.2], [-3.94, -0.64, 20.2], [-5.5, 1.54, 20.2], [-5.33, 3.08, 21.29], [-8.03, -1.54, 21.28], [-7.99, -4.6, 22.33], [-4.08, -2.19, 22.42], [-6.74, -2.38, 22.39], [-7.9, 0.02, 22.37], [-5.38, -0.03, 22.31], [-9.43, -2.18, 22.36], [-4.1, 2.11, 22.35], [-2.46, -0.03, 22.4], [-5.37, -3.09, 23.54], [-2.65, 1.54, 23.41], [-5.43, 2.99, 24.52], [-9.35, 0.64, 24.47], [-6.62, 0.8, 24.54], [-5.49, -1.51, 24.63], [-7.98, -1.47, 24.58], [-3.85, 0.55, 24.55], [-1.19, 1.08, 24.6], [-2.97, 3.12, 24.43], [-10.66, -0.02, 25.5], [-5.31, 0.05, 25.55], [-1.52, -0.46, 26.54], [-5.05, 1.42, 26.65], [-2.73, 1.67, 26.55], [-9.56, -1.01, 26.57], [-5.93, -2.22, 49.13], [-8.07, -1.62, 48.31], [-7.64, 0.73, 48.01], [-7.56, -2.52, 46.34], [-5.44, -3.1, 45.98], [-8.05, -1.67, 44.37], [-7.58, 0.62, 43.89], [-7.14, -3.26, 43.05], [-7.14, -0.17, 41.69], [-7.58, -2.47, 40.85], [-8.05, 1.42, 40.37], [-8.13, -1.5, 38.76], [-7.57, 0.61, 38.38], [-7.65, -2.31, 36.76], [-5.44, -3.05, 36.28], [-8.56, -0.71, 35.45], [-5.89, -2.25, 34.09], [-8.12, -1.5, 33.25], [-7.65, 0.78, 32.79], [-7.56, -2.41, 31.17], [-5.46, -3.01, 30.81], [-7.94, -1.56, 29.17], [-7.67, 0.81, 28.8], [-7.1, -3.11, 27.82], [-3.26, -0.68, 49.13], [-5.4, -0.07, 48.31], [-4.97, 2.28, 48.01], [-4.88, -0.98, 46.34], [-2.77, -1.55, 45.98], [-5.38, -0.12, 44.37], [-4.91, 2.16, 43.89], [-4.47, -1.72, 43.05], [-4.47, 1.37, 41.69], [-4.91, -0.93, 40.85], [-5.38, 2.96, 40.37], [-5.46, 0.04, 38.76], [-4.89, 2.15, 38.38], [-4.97, -0.76, 36.76], [-2.77, -1.5, 36.28], [-5.89, 0.83, 35.45], [-3.21, -0.71, 34.09], [-5.44, 0.05, 33.25], [-4.98, 2.33, 32.78], [-4.92, -0.9, 31.18], [-2.84, -1.48, 30.78], [-5.49, -0.13, 29.21], [-5.21, 2.12, 28.79], [-4.57, -1.61, 27.85], [-0.58, 0.86, 49.13], [-2.72, 1.47, 48.31], [-2.29, 3.82, 48.01], [-2.21, 0.57, 46.34], [-0.09, -0.01, 45.98], [-2.7, 1.42, 44.37], [-2.23, 3.71, 43.89], [-1.79, -0.17, 43.05], [-1.79, 2.91, 41.69], [-2.23, 0.62, 40.85], [-2.7, 4.51, 40.37], [-2.78, 1.59, 38.76], [-2.22, 3.7, 38.38], [-2.3, 0.78, 36.76], [-0.09, 0.04, 36.28], [-3.21, 2.37, 35.45], [-0.54, 0.83, 34.09], [-2.77, 1.59, 33.25], [-2.3, 3.88, 32.78], [-2.22, 0.64, 31.15], [-8.09, -4.52, 30.78], [-2.88, 1.78, 29.37], [-10.03, -0.66, 28.81], [-1.55, -0.53, 28.22]], "relaxed_positions_A": [[-5.33, -2.93, 7.13], [-9.3, -0.27, 7.43], [-6.59, -0.94, 7.29], [-5.95, 2.6, 6.87], [-5.38, 3.04, 8.41], [-8.06, -1.29, 8.31], [-10.66, -0.0, 9.29], [-4.15, -2.18, 9.33], [-6.78, -2.53, 9.27], [-7.77, -0.01, 9.54], [-5.39, -0.01, 9.37], [-9.33, -2.22, 9.29], [-4.11, 2.17, 9.26], [-2.52, -0.04, 9.2], [-5.38, -3.07, 10.45], [-2.65, 1.53, 10.26], [-2.63, -1.51, 11.54], [-9.31, 0.68, 11.53], [-6.61, 1.01, 11.56], [-5.56, -1.49, 11.45], [-8.07, -1.58, 11.5], [-3.94, 0.64, 11.44], [-1.3, 0.87, 11.48], [-2.8, 3.09, 11.44], [-8.02, -4.63, 12.57], [-5.36, 0.02, 12.57], [-5.35, -3.09, 13.66], [-1.41, -0.64, 13.66], [-4.09, -0.9, 13.66], [-5.2, 1.54, 13.66], [-2.67, 1.54, 13.66], [-6.76, -0.64, 13.66], [-9.44, -0.9, 13.66], [-7.87, -3.09, 13.66], [-2.67, -1.54, 14.75], [-8.02, -1.54, 14.75], [-2.67, 4.63, 15.84], [-6.61, 2.19, 15.84], [-3.94, 2.45, 15.84], [-2.83, 0.0, 15.84], [-5.35, 0.0, 15.84], [-1.26, 2.19, 15.84], [-6.61, -2.19, 15.84], [-8.17, 0.0, 15.84], [-5.35, -3.09, 16.93], [-2.67, 1.54, 16.93], [-2.67, -1.54, 18.02], [-6.76, -3.73, 18.02], [-1.41, 0.64, 18.02], [-2.52, 3.09, 18.02], [-8.02, -1.54, 18.02], [-4.09, 0.9, 18.02], [-6.76, 0.64, 18.02], [-5.2, -1.54, 18.02], [0.0, 0.0, 19.11], [-5.35, 0.0, 19.11], [-5.35, -3.09, 20.2], [-3.94, 3.73, 20.2], [-9.29, -0.64, 20.2], [-8.17, -3.09, 20.2], [-2.67, 1.54, 20.2], [-6.61, -0.9, 20.2], [-3.94, -0.64, 20.2], [-5.5, 1.54, 20.2], [-5.33, 3.08, 21.3], [-8.03, -1.53, 21.3], [-8.0, -4.6, 22.35], [-4.08, -2.19, 22.43], [-6.74, -2.39, 22.39], [-7.89, 0.03, 22.36], [-5.38, -0.03, 22.34], [-9.44, -2.17, 22.36], [-4.1, 2.1, 22.36], [-2.46, -0.02, 22.4], [-5.37, -3.08, 23.54], [-2.65, 1.55, 23.43], [-5.42, 2.99, 24.57], [-9.35, 0.63, 24.46], [-6.61, 0.8, 24.55], [-5.49, -1.51, 24.62], [-7.99, -1.47, 24.61], [-3.85, 0.55, 24.57], [-1.18, 1.09, 24.6], [-2.96, 3.12, 24.44], [-10.66, -0.02, 25.51], [-5.3, 0.04, 25.56], [-1.51, -0.46, 26.52], [-5.09, 1.44, 26.64], [-2.74, 1.69, 26.62], [-9.52, -0.98, 26.57], [-5.97, -2.17, 49.2], [-8.11, -1.57, 48.37], [-7.68, 0.78, 48.08], [-7.59, -2.47, 46.41], [-5.48, -3.05, 46.05], [-8.09, -1.62, 44.43], [-7.62, 0.67, 43.95], [-7.18, -3.21, 43.12], [-7.18, -0.12, 41.76], [-7.62, -2.42, 40.92], [-8.09, 1.47, 40.44], [-8.17, -1.45, 38.82], [-7.61, 0.66, 38.45], [-7.69, -2.26, 36.83], [-5.48, -2.99, 36.35], [-8.6, -0.66, 35.51], [-5.92, -2.2, 34.16], [-8.15, -1.45, 33.32], [-7.68, 0.82, 32.83], [-7.57, -2.39, 31.24], [-5.47, -3.01, 30.83], [-7.96, -1.54, 29.25], [-7.67, 0.81, 28.8], [-7.15, -3.09, 27.88], [-3.29, -0.63, 49.2], [-5.43, -0.02, 48.37], [-5.0, 2.33, 48.08], [-4.92, -0.93, 46.41], [-2.8, -1.5, 46.05], [-5.41, -0.07, 44.43], [-4.94, 2.21, 43.95], [-4.5, -1.67, 43.12], [-4.5, 1.42, 41.76], [-4.94, -0.88, 40.92], [-5.41, 3.01, 40.44], [-5.49, 0.1, 38.82], [-4.93, 2.2, 38.45], [-5.01, -0.71, 36.83], [-2.81, -1.45, 36.35], [-5.93, 0.88, 35.51], [-3.25, -0.66, 34.16], [-5.48, 0.1, 33.32], [-5.01, 2.38, 32.84], [-4.95, -0.89, 31.25], [-2.86, -1.45, 30.82], [-5.5, -0.11, 29.26], [-5.22, 2.13, 28.81], [-4.58, -1.57, 27.87], [-0.62, 0.92, 49.2], [-2.76, 1.52, 48.37], [-2.33, 3.87, 48.08], [-2.24, 0.62, 46.41], [-0.13, 0.04, 46.05], [-2.74, 1.47, 44.43], [-2.27, 3.76, 43.95], [-1.83, -0.12, 43.12], [-1.83, 2.96, 41.76], [-2.27, 0.67, 40.92], [-2.74, 4.56, 40.44], [-2.82, 1.64, 38.82], [-2.26, 3.75, 38.45], [-2.34, 0.83, 36.83], [-0.13, 0.09, 36.35], [-3.25, 2.42, 35.51], [-0.58, 0.88, 34.16], [-2.8, 1.64, 33.32], [-2.34, 3.92, 32.84], [-2.25, 0.67, 31.21], [-8.12, -4.48, 30.84], [-2.9, 1.81, 29.45], [-10.03, -0.64, 28.85], [-1.55, -0.52, 28.2]], "largest_force_eV_per_A": 0.07}, "notes_on_the_results": {"warnings": ["LaAlO₃'s bare levels, and so the dipole, are those of its partly filled plane, and may be far from a real surface's. So may the line-up, where the crystals hardly bond."]}, "run_times": ["structure search with the learned potential PET-MAD and D3 (162 atoms): 618 s on 16 vCPUs (AMD EPYC).", "r²SCAN+rVV10 potentials and edges of a bulk crystal in our DFT code, 2 runs (10 to 16 atoms): 4 to 9 s each on 16 vCPUs (AMD EPYC, Intel Xeon).", "HSE06 band edges of a bulk crystal in our DFT code, 2 runs (10 to 16 atoms): 6 to 11 s each on 16 vCPUs (AMD EPYC).", "r²SCAN+rVV10 relaxation of a slab in our DFT code, 3 runs (72 to 162 atoms): 77 to 412 s each on 16 vCPUs (AMD EPYC).", "r²SCAN+rVV10 single point of a slab in our DFT code, 3 runs (72 to 162 atoms): 20 to 144 s each on 16 vCPUs (AMD EPYC, Intel Xeon)."]}